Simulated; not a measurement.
{"property": "segregation of a dopant, solute or vacancy to a planar fault", "host": "AlN", "host_structure": "zinc-blende", "fault": "intrinsic stacking fault on (1 1 1)", "guest": "Ga on a site of Al, neutral", "series": ["Guests on sites of Al at the intrinsic stacking fault on (1 1 1) in zinc-blende AlN"], "definition": "A segregation energy is that of the cell with the guest at a site, less that with it at the reference, 12.9 Å from the fault's middle. A negative one means that the fault binds the guest. The record is for this charge alone, which needn't be the stable one.", "method": "r²SCAN in VASP 6.6.1, with plane waves and PAW, in a fixed periodic cell of 264 sites, in which the faults lie 28 Å apart and the guest 10.7 Å from its images. The learned potential PET-MAD, which knows no charge, relaxed 24 starts, with the guest or its neighbours pushed off each site. r²SCAN relaxed every atom, from each ideal site, shaken and without symmetry. It took the PAW files N, Al and Ga_d, and our own optimiser moved the atoms. Any Bader charges are critic2's, on VASP's grid, and any moments are within the PAW spheres. The plane waves had a cutoff of 500 eV, with Gaussian smearing of 0.01 eV, and energies are taken to zero width. The k-mesh was 2×2×1, shifted off Γ. Each final structure was run with and without spin, unless it had closed shells and a gap of over 0.4 eV, and the lower state kept. HSE06 and PBEsol repeated the main sites as single points on r²SCAN's structures, at 500 and 500 eV. The structures were scaled by 1.002 for PBEsol, which brings the pure host to that functional's own volume. HSE06 began from r²SCAN's spin, at the one k-point (¼, ¼, ¼) and with a coarser grid for the orbitals, and its energies add r²SCAN's change from those to its own mesh and grid. There is no spin–orbit coupling, and no vibration or temperature. Neighbours are listed out to 2.31 Å, or to 1.22 times the nearest one's distance if that is more. The clean fault's and the perfect crystal's values are from smaller cells, with their own meshes and cutoffs.", "known_errors": "No segregation energy has been checked against a measurement. Wider or longer cells moved ten guests' energies by 0.003 eV (3%) on average, and at most by 0.019. A search with about three times the starts, and harder shakes, changed one of 32 cases drawn at random by over 0.01 eV: an interstitial H, by 0.08. None of those guests had a lone pair. Any checks and tests that are quoted were made in another program, our DFT code, on like cells. On 33 cases in semiconductors, the two programs' segregation energies differed on average by 0.005 eV (2%) in r²SCAN and 0.004 (2%) in HSE06, and at most by 0.04 of 1.5 eV.", "segregation_energy_on_the_site_nearest_the_fault's_middle_eV": {"r2SCAN": 0.068, "HSE06": 0.063, "PBEsol": 0.06}, "agreement": "The methods agree on the sign. They span 0.008, or 13% of their mean size.", "lowest_site_near_the_fault": {"height_ang": -4.71, "segregation_energy_eV": {"r2SCAN": 0.001, "HSE06": 0.002, "PBEsol": 0.002}}, "sites": [{"height_ang": 0.31, "segregation_energy_eV": {"r2SCAN": 0.068, "HSE06": 0.063, "PBEsol": 0.06}, "r2SCAN": {"without_the_guest": {"stacking": "hexagonal", "neighbours_ang": "4 N at 1.887"}, "neighbours_ang": "1 N at 1.936, 3 N at 1.942", "move_off_the_site_ang": 0.01, "bader_charge_e": 1.6, "gap_on_a_mesh_that_misses_the_band_edges_eV": 4.22}}, {"height_ang": -2.19, "segregation_energy_eV": {"r2SCAN": 0.021, "HSE06": 0.02, "PBEsol": 0.017}, "r2SCAN": {"without_the_guest": {"stacking": "hexagonal", "neighbours_ang": "1 N at 1.884, 3 N at 1.890"}, "neighbours_ang": "4 N at 1.945", "move_off_the_site_ang": 0.0, "bader_charge_e": 1.6, "gap_on_a_mesh_that_misses_the_band_edges_eV": 4.22}}, {"height_ang": 2.81, "segregation_energy_eV": {"r2SCAN": 0.049}, "r2SCAN": {"without_the_guest": {"stacking": "cubic", "neighbours_ang": "3 N at 1.887, 1 N at 1.895"}, "neighbours_ang": "4 N at 1.943", "move_off_the_site_ang": 0.02, "bader_charge_e": 1.6, "gap_on_a_mesh_that_misses_the_band_edges_eV": 4.19}}, {"height_ang": -4.71, "segregation_energy_eV": {"r2SCAN": 0.001, "HSE06": 0.002, "PBEsol": 0.002}, "r2SCAN": {"without_the_guest": {"stacking": "cubic", "neighbours_ang": "4 N at 1.891"}, "neighbours_ang": "3 N at 1.946, 1 N at 1.952", "move_off_the_site_ang": 0.0, "bader_charge_e": 1.6, "gap_on_a_mesh_that_misses_the_band_edges_eV": 4.22}}, {"height_ang": -12.28, "segregation_energy_eV": {"r2SCAN": 0.0}, "r2SCAN": {"without_the_guest": {"stacking": "cubic", "neighbours_ang": "4 N at 1.891"}, "neighbours_ang": "3 N at 1.946, 1 N at 1.952", "move_off_the_site_ang": 0.0, "bader_charge_e": 1.6, "gap_on_a_mesh_that_misses_the_band_edges_eV": 4.22}}, {"height_ang": 12.9, "role": "the reference", "stands_at_eV": 0.0, "r2SCAN": {"without_the_guest": {"stacking": "cubic", "neighbours_ang": "4 N at 1.891"}, "neighbours_ang": "3 N at 1.946, 1 N at 1.951", "move_off_the_site_ang": 0.0, "bader_charge_e": 1.6, "gap_on_a_mesh_that_misses_the_band_edges_eV": 4.22}}], "change_in_the_fault's_energy_for_each_percent_of_those_sites_mJ_per_m2": {"about": "It's an estimate for dilute guests spread at random, with no segregation. One part sums the energies on the 4 atomic planes of Al nearest the fault, and is uncertain by about 0.4, from the reference alone. The other is from the fault's own stress, as each per cent changes the lattice by +0.034%, taken as alike along all axes.", "r2SCAN": 2.0, "its_parts": {"from_the_sites": 2.7, "from_the_lattice": -0.7}}, "relaxation_volume_at_the_reference_from_the_cell's_pressure_r2SCAN_ang3": 2.1, "clean_fault_r2SCAN": {"energy_mJ_per_m2": -166, "expansion_along_the_normal_ang": -0.045, "volume_for_each_site_ang3": 10.4}, "perfect_crystal_r2SCAN": {"space_group": "F-43m (216)", "unstrained_cell_to_which_the_indices_refer": {"a_ang": 4.368, "b_ang": 4.368, "c_ang": 4.368, "alpha": 90.0, "beta": 90.0, "gamma": 90.0}, "bulk_modulus_at_fixed_shape_and_sites_GPa": 212, "unstrained_gap_on_its_own_denser_mesh_eV": 3.94}, "structures_r2SCAN": {"about": "The atoms are those nearest the guest, in Å from it, with z along the fault's normal.", "cell_ang": [[9.265, -5.349, 0.0], [0.0, 10.698, 0.0], [0.0, 0.0, 27.693]], "at_a_height_of_0.31_ang": ["Ga 0.000 0.000 0.000", "N -0.001 -0.001 1.936", "N -1.586 -0.916 -0.646", "N -0.001 1.831 -0.647", "N 1.586 -0.916 -0.646", "Al -0.001 1.792 2.505", "Al 1.551 -0.897 2.505", "Al -1.553 -0.896 2.505", "Al 1.548 -0.895 -2.523", "Al -1.549 -0.895 -2.523", "Al -0.001 1.788 -2.524", "Al 1.548 2.683 -0.010", "Al 3.097 -0.001 -0.010", "Al 1.548 -2.683 -0.010", "Al -3.098 -0.001 -0.010", "Al -1.550 2.683 -0.010", "Al -1.550 -2.683 -0.010", "N -0.001 -0.001 -3.140"], "at_the_reference": ["Ga 0.000 0.000 0.000", "N 1.589 0.918 -0.646", "N 0.000 -1.835 -0.646", "N -1.590 0.918 -0.646", "N 0.000 0.000 1.951", "Al 3.099 0.000 0.000", "Al 1.550 -2.684 0.000", "Al 1.549 2.685 0.000", "Al -1.551 -2.684 0.000", "Al 0.000 -1.789 -2.532", "Al -3.100 0.000 0.000", "Al -1.550 2.685 0.000", "Al 1.549 0.895 -2.532", "Al -1.551 -0.895 2.532", "Al 1.551 -0.895 2.532", "Al 0.000 1.791 2.532", "Al -1.550 0.895 -2.532"]}, "run_times": ["r²SCAN relaxation of the perfect crystal, in VASP (2 atoms): 113 s on 16 vCPUs (Intel Xeon).", "r²SCAN relaxation of a fault, with single points of it and of the perfect crystal, in VASP (22 atoms): 637 s on 32 vCPUs (AMD EPYC).", "a search of a guest's sites and forms on the learned potential PET-MAD (264 atoms): 182 s on 16 vCPUs (AMD EPYC).", "r²SCAN runs of the wide cell without a guest, in VASP, 2 runs (264 atoms): 776 to 8,122 s each on 32 vCPUs (AMD EPYC, Intel Xeon).", "r²SCAN relaxation and single point of a guest at one site, in VASP, 6 runs (264 atoms): 3,966 to 9,388 s each on 32 vCPUs (AMD EPYC, Intel Xeon).", "HSE06 single points on r²SCAN's structures, in VASP, 4 runs (264 atoms): 3,238 to 4,288 s each on 32 vCPUs (AMD EPYC, Intel Xeon).", "PBEsol search for the perfect crystal's volume, in VASP (2 atoms): 26 s on 16 vCPUs (AMD EPYC).", "PBEsol single points on r²SCAN's structures, in VASP, 4 runs (264 atoms): 365 to 694 s each on 32 vCPUs (AMD EPYC)."]}